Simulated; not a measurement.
{"property": "how strain changes a point defect's energies", "host": "α-quartz", "formula": "SiO2", "defect": "Al on a site of Si paired with an interstitial F", "symbol": "Al_Si–F_i", "method": "Plane-wave PAW DFT, in a supercell of 144 sites with one k-point away from Γ, Gaussian smearing of 0.01 eV and no symmetry, at 0 K and without vibrations, dispersion or spin–orbit coupling. Each charge starts from its own lowest site, structure and spin, which a search of many sites, rebonded shapes and random moves had found in r²SCAN and HSE06, without strain and with an older build. HSE06 relaxed the atoms to 0.005 eV/Å without strain, and to 0.01 at each strain of the series. DD-r²SCAN, r²SCAN and HSEsol each moved the atoms again, without strain. Each method has its own lattice and elastic constants, and its cutoff's middle is 510 eV in HSE06, 570 eV in DD-r²SCAN, 570 eV in r²SCAN and 570 eV in HSEsol. DD-r²SCAN is a dielectric-dependent global hybrid on r²SCAN, whose 41.7% of exact exchange is the inverse of r²SCAN's optical permittivity. G₀W₀ gives only the slope of the host's gap, on r²SCAN's orbitals and lattice and among 4×4×2 k-points, and warned that its gap or screening isn't converged. Each relaxed cell was searched for lower electronic states, with an open shell's net spin held. A strained one starts from the unstrained structure and magnetic order, so another form may come lower under strain. Dipoles come from the stress less the perfect supercell's, averaged over the defect's own symmetry. Charged formation energies have Kumagai and Oba's correction, with r²SCAN's static permittivity and its slope in the strain. Their dipoles take the band edge's own slope, in place of the program's estimated offset.", "known_error": "Against measurements, and as a share of their mean size, HSE06 missed the volumes of 12 dopants in Si, Ge, GaAs and diamond by 20% on average, the pressure shifts of 16 levels in Si, Ge, GaAs and InP by 19%, and the traceless dipoles of 6 defects in Si and diamond by 26%, with every clear sign right. Most of those levels' shifts are largely the band's own. No other host was checked, and so no oxide or nitride.", "definitions": "Strain and stress are positive in tension. The conventional cell's a lies along x and its b in the plane of x and y, and tensors are listed as xx, yy, zz, yz, xz and xy. The elastic dipole is minus the formation energy's slope in the strain, with the atoms' chemical potentials fixed. The relaxation volume is that energy's slope in the pressure, where 1 Å³ is 6.24 meV/GPa. It's the crystal's change of volume at a fixed number of sites. An atom's listed neighbours are only its nearest, and may leave out bonds that are over about a tenth longer. A charged defect's values depend on where its electrons go, and have the Fermi level tied to the valence band's top unless they name the conduction band. Where a strain splits either edge, dipoles and slopes take its mean, while the series takes the highest valence state and the lowest conduction one. Under biaxial strain the crystal is a film on the named plane with a free face, and under uniaxial stress a bar along the named direction with free sides, both by linear elasticity. Slopes are for the printed orientation under each equivalent plane or direction. The series takes at each sign the one that lowers the energy most, as if the defect could turn. Each charge is oriented and turned by itself, so the difference of two charges' printed slopes needn't be a level's. The values hold only for the printed form and its copies under the host's symmetry. Any form on an unlike site or along an unlike bond wasn't strained, though it can lie close in energy and have slopes of the other sign.", "notes": ["In this host relaxation volumes, and the slopes that follow from them, can depend on the supercell's size. In r²SCAN a larger supercell changed 5 of 14 tested states' relaxation volumes in this host by 12 to 26%.", "A charged state's volume from the pressure series' energies is rough in this host. A level that involves a strongly relaxed state can depend on the cell. ", "At the charge -2: In the search this pair lay above its separated parts at every Fermi level, so it isn't bound, and would last only while they can't move.", "By the search it can also take the charge 0 and +1, at which it wasn't strained.", "All the methods share a supercell and k-point that needn't have the host's symmetry. Where an unpaired electron has nearly equal orbitals to choose from, that can pick one or turn the dipole.", "In HSE06 a first series tipped the charge -1 into a form that is 0.01 eV lower even without strain, and all its values are for that form.", "r²SCAN has no value for the charge -2, since an atom moved 1.18 Å from HSE06's structure.", "In HSE06 an atom of the charge -2 moved 1.1 Å from the structure that the search had found."], "host_crystal": {"space_group": "P3_221", "a_b_c_Å": {"HSE06": [4.982, 4.982, 5.467], "DD-r²SCAN": [4.904, 4.904, 5.392], "r²SCAN": [4.919, 4.919, 5.416], "HSEsol": [4.932, 4.932, 5.418]}, "volume_per_atom_Å3": {"HSE06": 13.06, "DD-r²SCAN": 12.48, "r²SCAN": 12.61, "HSEsol": 12.68}, "bulk_modulus_GPa": {"HSE06": 32, "DD-r²SCAN": 36, "r²SCAN": 38, "HSEsol": 31}, "elastic_constants_in_HSE06_GPa": {"C11": 87, "C12": -3, "C13": 7, "C14": 20, "C24": -20, "C33": 94, "C44": 55, "C56": 20, "C66": 45}, "band_gap_eV": {"HSE06": 7.7, "DD-r²SCAN": 10.63, "r²SCAN": 6.61, "HSEsol": 7.73}, "gap_under_pressure_meV_per_GPa": {"HSE06": 105.0, "DD-r²SCAN": 129.0, "r²SCAN": 93.1, "HSEsol": 104.0, "G₀W₀": 77.2}, "dipole_to_add_per_unit_charge_for_the_conduction_band_in_HSE06_eV": [3.5, 3.5, 3.0, 0.0, 0.0, 0.0]}, "states": [{"charge": -1, "net_spin_μB": 1, "structure_in_HSE06": {"point_group_within_0.04_Å": "1", "in_words": "One F lies between the sites, with 1 Si at 1.66 Å. One Al has 4 O at 1.70 to 1.84 Å, and lies 0.19 Å from a site of Si, which in the perfect crystal has 4 neighbours at a mean 1.61 Å. One O has 1 Si at 1.69 Å and 1 Al at 1.84 Å, and lies 0.44 Å from a site of O, which in the perfect crystal has 2 neighbours at a mean 1.61 Å. A site of O, which in the perfect crystal has 2 neighbours at a mean 1.61 Å, is empty, with 1 Si at 1.44 Å and 1 Si at 1.81 Å from its middle. In all, the count of empty sites is 1, and that of guests and atoms off their own sites 4. The host's other largest moves are O by 0.61 Å, O by 0.49 Å, O by 0.37 Å and O by 0.34 Å. The largest moments, in μB, are 0.67 on O and 0.23 on O.", "nearest_atoms_Å": ["O -1.06 0.60 -0.15", "F 1.14 0.01 -0.40", "Al -1.95 1.29 -1.60", "O 0.62 -1.17 1.58", "Si -0.18 -0.80 0.20", "Si 2.08 -1.19 2.23", "O -2.83 0.02 -2.30", "O -2.94 2.52 -0.95", "O -0.72 1.92 -2.63", "O -1.71 -1.21 0.88", "O 2.04 -2.52 3.15", "O 2.43 0.31 -2.62", "O 1.48 -3.89 5.23"]}, "Bader_charges_and_volumes_in_HSE06": "F -0.87 e and 14.7 Å³; Al +2.59 e and 3.5 Å³; O -1.09 e and 15.8 Å³; the perfect host's O -1.68 e and 18.2 Å³; the perfect host's Si +3.35 e and 2.7 Å³", "elastic_dipole_eV": {"HSE06": [7.5, 10.0, 7.4, -1.9, -1.9, 0.0], "DD-r²SCAN": [8.0, 8.1, 7.5, -3.1, -1.8, 0.2], "r²SCAN": [9.1, 7.8, 7.2, -2.9, -1.5, 0.5], "HSEsol": [7.8, 8.2, 6.6, -2.3, -1.6, 0.1]}, "relaxation_volume_Å3": {"HSE06": 42.0, "DD-r²SCAN": 35.1, "r²SCAN": 34.0, "HSEsol": 39.3}, "relaxation_volume_with_the_Fermi_level_at_the_conduction_band_Å3": {"HSE06": 25.2, "DD-r²SCAN": 14.5, "r²SCAN": 19.1, "HSEsol": 22.6}, "slopes_of_the_formation_energy": {"meV_per_%_of_biaxial_strain": {"(0 0 1)": {"HSE06": -165, "DD-r²SCAN": -149, "r²SCAN": -152, "HSEsol": -152}}, "meV_per_%_of_strain_under_uniaxial_stress": {"[1 0 0]": {"HSE06": -73, "DD-r²SCAN": -76, "r²SCAN": -81, "HSEsol": -75}, "[1 1 0]": {"HSE06": -88, "DD-r²SCAN": -66, "r²SCAN": -63, "HSEsol": -71}, "[0 1 0]": {"HSE06": -75, "DD-r²SCAN": -49, "r²SCAN": -45, "HSEsol": -57}}}}, {"charge": -2, "net_spin_μB": 0, "structure_in_HSE06": {"point_group_within_0.1_Å": "1", "in_words": "One F lies between the sites, with 1 Si at 1.72 Å. One Al has 4 O at 1.71 to 1.75 Å, and lies on a site of Si, which in the perfect crystal has 4 neighbours at a mean 1.61 Å. One O lies between the sites, with 2 Si at 1.57 to 1.67 Å. A site of O, which in the perfect crystal has 2 neighbours at a mean 1.61 Å, is empty, with 1 Si at 1.50 Å and 1 Si at 1.75 Å from its middle. The host's other largest moves are O by 0.49 Å, O by 0.40 Å and O by 0.38 Å.", "nearest_atoms_Å": ["F 0.86 -0.15 -0.64", "Al -2.17 1.38 -1.53", "O 0.37 -0.61 1.58", "Si -0.57 -0.61 0.20", "Si 1.75 -0.99 2.22", "O -1.36 0.75 -0.17", "O -3.15 0.18 -2.30", "O -1.08 2.02 -2.74", "O -3.20 2.69 -1.03", "O 2.17 0.45 -2.73", "O 1.57 -2.42 2.97"]}, "Bader_charges_and_volumes_in_HSE06": "F -0.90 e and 14.4 Å³; Al +2.59 e and 3.4 Å³; O -1.67 e and 16.8 Å³", "elastic_dipole_eV": {"HSE06": [6.0, 9.7, 7.8, -2.2, -0.8, 2.0], "DD-r²SCAN": [7.4, 10.0, 8.5, -2.0, -0.6, 2.8], "HSEsol": [6.5, 9.2, 7.6, -1.9, -0.5, 2.5]}, "relaxation_volume_Å3": {"HSE06": 39.3, "DD-r²SCAN": 38.5, "HSEsol": 40.2}, "relaxation_volume_with_the_Fermi_level_at_the_conduction_band_Å3": {"HSE06": 5.6, "DD-r²SCAN": -2.8, "HSEsol": 6.9}, "slopes_of_the_formation_energy": {"meV_per_%_of_biaxial_strain": {"(0 0 1)": {"HSE06": -145, "DD-r²SCAN": -161, "HSEsol": -147}}, "meV_per_%_of_strain_under_uniaxial_stress": {"[1 0 0]": {"HSE06": -58, "DD-r²SCAN": -62, "HSEsol": -58}, "[1 1 0]": {"HSE06": -96, "DD-r²SCAN": -102, "HSEsol": -94}, "[0 1 0]": {"HSE06": -54, "DD-r²SCAN": -42, "HSEsol": -44}}}}], "levels": [{"transition": "(-1/-2)", "above_the_valence_band_eV": {"HSE06": 3.46, "DD-r²SCAN": 5.28, "HSEsol": 3.43}, "growth_of_its_distance_from_the_valence_band_meV_per_GPa": {"HSE06": -17, "DD-r²SCAN": 21, "HSEsol": 6}, "growth_of_its_distance_from_the_conduction_band_meV_per_GPa": {"HSE06": 122, "DD-r²SCAN": 108, "HSEsol": 98}}], "agreement_of_the_methods": "Each of the defect's volumes and slopes has 3 to 4 methods. Of the 14 that aren't close to zero, they differ on the sign of 2 (the volume of the charge -2 at the conduction band and the shift of (-1/-2) from the valence band), and their range is a median 19% of the largest size. They differ on the order of the charges' volumes.", "series_in_HSE06": {"hydrostatic_pressure": {"volume_change_%": [-1.5, 0.0, 1.5], "pressure_GPa": [0.52, 0.0, -0.45], "band_gap_eV": [7.754, 7.702, 7.649], "charge_-1": {"change_in_formation_energy_meV": [125, 0, -129], "mean_distance_from_F_to_its_1_nearest_Si_Å": [1.654, 1.657, 1.66], "mean_distance_from_Al_to_its_4_nearest_O_Å": [1.74, 1.741, 1.741]}, "charge_-2": {"change_in_formation_energy_meV": [121, 0, -124], "mean_distance_from_F_to_its_1_nearest_Si_Å": [1.719, 1.722, 1.725], "mean_distance_from_Al_to_its_4_nearest_O_Å": [1.731, 1.731, 1.732]}, "(-1/-2)_above_the_valence_band_eV": [3.455, 3.459, 3.465]}, "biaxial_strain_on_(0 0 1)": {"strain_%": [-2.0, -1.0, 0.0, 1.0, 2.0], "stress_GPa": [-1.82, -0.88, 0.0, 0.78, 1.53], "volume_change_per_unit_strain": 1.85, "band_gap_eV": [7.834, 7.768, 7.702, 7.633, 7.55], "rise_of_the_valence_top_beyond_its_mean_slope_meV": [-1, -1, 0, 4, 21], "charge_-1": {"change_in_formation_energy_meV": [314, 160, 0, -170, -352], "mean_distance_from_F_to_its_1_nearest_Si_Å": [1.653, 1.655, 1.657, 1.659, 1.66], "mean_distance_from_Al_to_its_4_nearest_O_Å": [1.738, 1.74, 1.741, 1.742, 1.742]}, "charge_-2": {"change_in_formation_energy_meV": [296, 147, 0, -152, -329], "mean_distance_from_F_to_its_1_nearest_Si_Å": [1.72, 1.72, 1.722, 1.725, 1.725], "mean_distance_from_Al_to_its_4_nearest_O_Å": [1.729, 1.73, 1.731, 1.732, 1.733]}, "(-1/-2)_above_the_valence_band_eV": [3.441, 3.447, 3.459, 3.477, 3.482]}, "uniaxial_stress_along_[1 0 0]_unless_another_is_named": {"strain_%": [-1.0, 0.0, 1.0], "stress_GPa": [-0.8, 0.0, 0.8], "volume_change_per_unit_strain": 0.89, "band_gap_eV": [7.733, 7.702, 7.657], "rise_of_the_valence_top_beyond_its_mean_slope_meV": [0, 0, 13], "charge_-1": {"direction": ["[1 0 0]", null, "[1 1 0]"], "change_in_formation_energy_meV": [79, 0, -102], "mean_distance_from_F_to_its_1_nearest_Si_Å": [1.656, 1.657, 1.659], "mean_distance_from_Al_to_its_4_nearest_O_Å": [1.741, 1.741, 1.742]}, "charge_-2": {"direction": ["[0 1 0]", null, "[1 1 0]"], "change_in_formation_energy_meV": [53, 0, -120], "mean_distance_from_F_to_its_1_nearest_Si_Å": [1.721, 1.722, 1.722], "mean_distance_from_Al_to_its_4_nearest_O_Å": [1.731, 1.731, 1.732]}, "(-1/-2)_above_the_valence_band_eV": [3.433, 3.459, 3.442]}}, "run_times": ["HSE06 relaxation and search for lower states of the perfect supercell, in the DFT code (144 atoms): 24 s on one H200.", "HSE06 relaxation and search for lower states, in the DFT code, 3 runs (145 atoms): 28 to 31 s each on one H100.", "HSE06 relaxations and searches for lower states under strain of the perfect supercell, in the DFT code, 2 runs (144 atoms): 36 to 37 s each on one H100.", "HSE06 relaxations and searches for lower states under strain of the perfect supercell, in the DFT code, 3 runs (144 atoms): 38 to 68 s each on one H200.", "HSE06 relaxations and searches for lower states under strain, in the DFT code, 3 runs (145 atoms): 148 to 197 s each on one H100.", "DD-r²SCAN relaxation and search for lower states of the perfect supercell, in the DFT code (144 atoms): 47 s on one H200.", "DD-r²SCAN relaxation and search for lower states, in the DFT code, 2 runs (145 atoms): 39 to 47 s each on one H100.", "r²SCAN relaxation and search for lower states of the perfect supercell, in the DFT code (144 atoms): 97 s on 8 vCPUs (AMD EPYC).", "r²SCAN relaxation and search for lower states, in the DFT code, 2 runs (145 atoms): 211 to 246 s each on 8 vCPUs (AMD EPYC, Intel Xeon).", "HSEsol relaxation and search for lower states of the perfect supercell, in the DFT code (144 atoms): 46 s on one H200.", "HSEsol relaxation and search for lower states, in the DFT code, 2 runs (145 atoms): 40 to 44 s each on one H100."]}